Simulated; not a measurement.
{"series": "Adsorption of compounds of C on fluorinated monoclinic HfO₂(-111), with 18.3 F per nm²", "what_changes": "the ligands", "about": "These values are gathered from the members' own records, and the series may have further members that aren't given here. A pair of members is compared in the methods that have both. The methods disagree on it if two put it in opposite orders, each by more than any stated margin, and it's otherwise too close to tell if one is within that margin. Signs are counted likewise. A percentage is null where the mean size is within the margin. Agreement between methods doesn't show that they're right.", "quantities": [{"quantity": "adsorption energy, in eV", "methods_and_checks": ["Plane-wave PAW DFT, with one adsorbate in a periodic slab's cell. A learned potential proposed the poses, r²SCAN+rVV10 relaxed the best, and the other functionals took its lowest structure, which they relaxed again on metals and left as it was elsewhere, so another form may be lower in them. Each value is for the lowest structure found in which the adsorbate stays whole, counted from the clean slab and the free adsorbate, and is negative for binding. A member that reacted in every start, or in effect in its lowest structure, is missing. Reactions weren't searched for and no barrier was calculated, so a member with no remark on a lower product may be only metastable too. Members can also differ in their cell, as each one's coverage shows, and unlike surfaces in their slab's thickness and in how fully they're ended."], "members": [{"member": "CH4", "note": "0.8 per nm²; no bond to the surface; counted from a metastable form of the clean slab; its class is unchecked against measurements", "r²SCAN+rVV10": -0.19, "rev-vdW-DF2": -0.13, "RPBE-D3": -0.17, "HSE06-D3": -0.2, "ωB97M-V": -0.2}, {"member": "CH3F", "note": "0.8 per nm²; F bonded to the surface's Hf at 2.33 Å, with 1 Hf–F bond of the slab opened; counted from a metastable form of the clean slab; its class is unchecked against measurements", "r²SCAN+rVV10": -0.73, "rev-vdW-DF2": -0.53, "RPBE-D3": -0.31, "HSE06-D3": -0.63, "ωB97M-V": -0.71}, {"member": "CH2F2", "note": "0.8 per nm²; F bonded to the surface's Hf at 2.41 Å; counted from a metastable form of the clean slab; its class is unchecked against measurements", "r²SCAN+rVV10": -0.53, "rev-vdW-DF2": -0.33, "RPBE-D3": -0.11, "HSE06-D3": -0.4, "ωB97M-V": -0.54}, {"member": "CHF3", "note": "0.8 per nm²; F bonded to the surface's Hf at 2.60 Å; counted from a metastable form of the clean slab; its class is unchecked against measurements", "r²SCAN+rVV10": -0.43, "rev-vdW-DF2": -0.23, "RPBE-D3": -0.03, "HSE06-D3": -0.28, "ωB97M-V": -0.42}, {"member": "CF4", "note": "0.8 per nm²; no bond to the surface; counted from a metastable form of the clean slab; its class is unchecked against measurements", "r²SCAN+rVV10": -0.31, "rev-vdW-DF2": -0.18, "RPBE-D3": -0.08, "HSE06-D3": -0.2, "ωB97M-V": -0.3}], "agreement": {"margin": 0.05, "all methods": {"on_each_member's_sign": {"agree": 4, "disagree": 0, "too_close_to_tell": 1}, "on_each_pair's_order": {"agree": 5, "disagree": 3, "too_close_to_tell": 2}}, "rev-vdW-DF2 against r²SCAN+rVV10": {"on_each_member's_sign": {"agree": 5, "disagree": 0}, "on_each_pair's_order": {"agree": 8, "disagree": 0, "too_close_to_tell": 2}, "mean_difference": 0.158, "mean_absolute_difference_as_percent_of_the_mean_size": 36.1, "mean_absolute_difference_in_changes_between_members_as_percent_of_their_mean_size": 26.9}, "RPBE-D3 against r²SCAN+rVV10": {"on_each_member's_sign": {"agree": 4, "disagree": 0, "too_close_to_tell": 1}, "on_each_pair's_order": {"agree": 5, "disagree": 3, "too_close_to_tell": 2}, "mean_difference": 0.298, "mean_absolute_difference_as_percent_of_the_mean_size": 68.0, "mean_absolute_difference_in_changes_between_members_as_percent_of_their_mean_size": 76.2}, "HSE06-D3 against r²SCAN+rVV10": {"on_each_member's_sign": {"agree": 5, "disagree": 0}, "on_each_pair's_order": {"agree": 9, "disagree": 0, "too_close_to_tell": 1}, "mean_difference": 0.096, "mean_absolute_difference_as_percent_of_the_mean_size": 22.8, "mean_absolute_difference_in_changes_between_members_as_percent_of_their_mean_size": 26.9}, "ωB97M-V against r²SCAN+rVV10": {"on_each_member's_sign": {"agree": 5, "disagree": 0}, "on_each_pair's_order": {"agree": 10, "disagree": 0}, "mean_difference": 0.004, "mean_absolute_difference_as_percent_of_the_mean_size": 2.7, "mean_absolute_difference_in_changes_between_members_as_percent_of_their_mean_size": 6.2}}}]}